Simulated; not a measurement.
{"series": "incorporation of an adatom, as the dopant changes (its sublattice: anion sites; crystal: GaAs; face: (110); cover: none)", "what_changes": "the dopant", "about": "These values are gathered from the members' own records, and the series may have further members that aren't given here. A pair of members is compared in the methods that have both. The methods disagree on it if two put it in opposite orders, each by more than any stated margin, and it's otherwise too close to tell if one is within that margin. Signs are counted likewise. A percentage is null where the mean size is within the margin. Agreement between methods doesn't show that they're right.", "quantities": [{"quantity": "the incorporation energy, in eV", "methods_and_checks": ["Plane-wave PAW DFT on slabs in the DFT code, with no zero-point terms. A learned potential proposed the structures, r²SCAN+rVV10 converged them, and any other method is a single point on those. This sort of energy hasn't been checked against measurements. RPBE has no dispersion term, so can put a state that dispersion binds, as it does a large adsorbed molecule, far too high. The methods' agreement is therefore also counted without it."], "members": [{"member": "Bi", "r²SCAN+rVV10": 0.73, "HSE06-D3(BJ)": 0.7, "rev-vdW-DF2": 0.61, "RPBE": 0.66}, {"member": "N", "note": "Its own record lists a doubt.", "r²SCAN+rVV10": -0.77, "HSE06-D3(BJ)": -0.74, "rev-vdW-DF2": -0.77, "RPBE": -0.77, "ωB97M-V": -0.95}, {"member": "P", "r²SCAN+rVV10": -0.15, "HSE06-D3(BJ)": -0.13, "rev-vdW-DF2": -0.15, "RPBE": -0.16}, {"member": "Sb", "r²SCAN+rVV10": 0.44, "HSE06-D3(BJ)": 0.46, "rev-vdW-DF2": 0.46, "RPBE": 0.46}, {"member": "Te", "r²SCAN+rVV10": 0.12, "HSE06-D3(BJ)": 0.11, "rev-vdW-DF2": 0.07, "RPBE": 0.08, "ωB97M-V": 0.21}], "agreement": {"margin": 0.03, "all methods but RPBE": {"on_each_member's_sign": {"agree": 5, "disagree": 0}, "on_each_pair's_order": {"agree": 10, "disagree": 0}}, "all methods": {"on_each_member's_sign": {"agree": 5, "disagree": 0}, "on_each_pair's_order": {"agree": 10, "disagree": 0}}, "HSE06-D3(BJ) against r²SCAN+rVV10": {"on_each_member's_sign": {"agree": 5, "disagree": 0}, "on_each_pair's_order": {"agree": 10, "disagree": 0}, "mean_difference": 0.006, "mean_absolute_difference_as_percent_of_the_mean_size": 5.0, "mean_absolute_difference_in_changes_between_members_as_percent_of_their_mean_size": 4.2}, "rev-vdW-DF2 against r²SCAN+rVV10": {"on_each_member's_sign": {"agree": 5, "disagree": 0}, "on_each_pair's_order": {"agree": 10, "disagree": 0}, "mean_difference": -0.03, "mean_absolute_difference_as_percent_of_the_mean_size": 8.6, "mean_absolute_difference_in_changes_between_members_as_percent_of_their_mean_size": 9.2}, "ωB97M-V against r²SCAN+rVV10": {"on_each_member's_sign": {"agree": 2, "disagree": 0}, "on_each_pair's_order": {"agree": 1, "disagree": 0}, "mean_difference": -0.045, "mean_absolute_difference_as_percent_of_the_mean_size": 30.3, "mean_absolute_difference_in_changes_between_members_as_percent_of_their_mean_size": 30.3}, "RPBE against r²SCAN+rVV10": {"on_each_member's_sign": {"agree": 5, "disagree": 0}, "on_each_pair's_order": {"agree": 10, "disagree": 0}, "mean_difference": -0.02, "mean_absolute_difference_as_percent_of_the_mean_size": 6.3, "mean_absolute_difference_in_changes_between_members_as_percent_of_their_mean_size": 6.1}}}]}